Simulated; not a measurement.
{"formula": "NaSc5Te8", "space_group": "C2/m", "property": "orbital make-up of the electronic states", "method": {"name": "r²SCAN+rVV10, with Löwdin's projections of the states", "program": "our DFT code", "known_error": "In our tests on 61 crystals, our DFT code and VASP agreed within 0.05 eV on a centre and 1 point on a share nine times in ten, but another choice of orbitals often changes a share by 10 to 60% of itself, and typically moves a centre by 0.1 eV, or by 0.3 for an early metal's d and 0.7 for a metal's p."}, "notes": ["Our DFT code projects the states on free atoms' orbitals, made orthogonal by Löwdin's method, and our own script averages over energy, so counts and shares are approximate.", "A shell's centre is the mean energy of the middle 80% of its filled states, over all its element's atoms, and its marks are the means around their 10% and 90% points. Its count includes its share of the bonds, so a formally empty shell has one too.", "Energies are from the valence-band top, and states are counted down to −17 eV. A shell may have gaps between its marks, so its centre is a mean and needn't be a level. Weight in a distant band can pull a mark far out, and the centre too.", "The shares of the highest filled and the lowest empty state are means over any states that are degenerate with them. Those within 0.3 eV can differ, since a flatter band nearby can outweigh that state.", "The rest of the states lies in shells that aren't named, such as most elements' outer s, or in no orbital, as between the atoms. Most metals' empty p shells aren't projected on, so their neighbours' counts and shares take in part of that weight.", "The d shell of Sc is wide enough to take in part of the neighbours' states, so its weight in the filled states can be too high.", "These states are calculated without spin–orbit coupling, which would split Te 5p.", "The remaining notes are on the crystal's structure and ground state.", "Without spin–orbit coupling, a narrow gap in r²SCAN+rVV10 of a compound of Sb, Te, Hg or Tl can be too wide as well as too narrow.", "With spin–orbit coupling a gap in r²SCAN+rVV10 is usually too narrow, so it needn't be nearer the real one than the gap without."], "values": {"filled_shells": {"Sc 3d": {"electrons_per_atom": 1.7, "centre_eV": -2.38, "lower_mark_eV": null, "upper_mark_eV": -1.2}, "Te 5s": {"electrons_per_atom": 1.8, "centre_eV": -10.87, "lower_mark_eV": -11.5, "upper_mark_eV": -9.6}, "Te 5p": {"electrons_per_atom": 4.7, "centre_eV": -2.44, "lower_mark_eV": -4.1, "upper_mark_eV": -1.1}}, "shares_within_0.3_eV_of_the_valence_band_top_percent": {"Te 5p": 87, "Sc 3d": 10, "the rest": 2}, "shares_within_0.3_eV_of_the_conduction_band_bottom_percent": {"Sc 3d": 85, "Te 5p": 6, "the rest": 9}, "shares_of_the_highest_filled_state_percent": {"Te 5p": 97, "Sc 3d": 1, "the rest": 2}, "shares_of_the_lowest_empty_state_percent": {"Sc 3d": 80, "Te 5p": 6, "Te 5s": 1, "the rest": 13}}, "structure": {"cell": {"a": 21.542, "b": 4.133, "c": 10.078, "beta": 105.69}, "sites": [["Na", "2a", 0, 0, 0], ["Sc", "2d", 0, 0.5, 0.5], ["Sc", "4i", 0.1526, 0, 0.4635], ["Sc", "4i", 0.2063, 0, 0.8441], ["Te", "4i", 0.0771, 0, 0.6611], ["Te", "4i", 0.2641, 0, 0.3477], ["Te", "4i", 0.3365, 0, 0.0037], ["Te", "4i", 0.423, 0, 0.7043]], "relaxed_in": "r²SCAN+rVV10", "starting_structure": "a guess, made by putting other elements into another crystal's structure, and relaxing or resizing it with learned potentials"}, "ground_state": {"method": "r²SCAN+rVV10", "program": "our DFT code", "energy_above_hull_meV_per_atom": 47, "magnetic_order": "none"}, "notes_on_the_results": {"notes": ["Part of Sc 3d lies far down, among the s bands, which pull its lower mark down to −7.0 eV, so that isn't given as a value."]}, "run_times": {"this_property": ["Our DFT code, r²SCAN+rVV10 single point with density of states (14 atoms, 147 k-points, 1,176-point k-mesh for the density of states): 1.9 min on 16 vCPUs (Intel Xeon)."]}}